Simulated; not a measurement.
{"series": "Diffusion of N along the (11-22)[1-100] symmetric tilt boundary of metals", "what_changes": "the host", "about": "These values are gathered from the members' own records, and the series may have further members that aren't given here. A pair of members is compared in the methods that have both. The methods disagree on it if two put it in opposite orders, each by more than any stated margin, and it's otherwise too close to tell if one is within that margin. Signs are counted likewise. A percentage is null where the mean size is within the margin. Agreement between methods doesn't show that they're right.", "quantities": [{"quantity": "activation energy in the easiest direction, in eV", "methods_and_checks": [{"for": ["Co (hcp)"], "about": "Each activation energy counts from the lowest state in its own cell, so a boundary that binds the mover can have a higher one than the crystal and still carry more. H, B, C, N and O were made to travel only as interstitials. This sort missed its lab check, of activation energies in metals. Differences between guests in one metal were off by 0.41 eV, or 148% of their measured size. Differences between metals' self-diffusion were off by 0.50 eV, or 54% of their measured size. Most guests' measurements are of the triple product, which includes segregation, and were compared with the route's top over the guest in the perfect crystal. The median of three of our higher-energy boundaries stood for a polycrystal. Each was taken in its easiest direction, though a real polycrystal needs the harder ones too."}, {"for": ["Ru (hcp)"], "about": "r²SCAN forms and saddles in the DFT code, from a learned potential's search, with the other methods as single points on those structures, scaled to their own lattices. They're at 0 K, with one defect in a small periodic cell. Each activation energy counts from the lowest state in its own cell, so a boundary that binds the mover can have a higher one than the crystal and still carry more. H, B, C, N and O were made to travel only as interstitials. This sort missed its lab check, of activation energies in metals. Differences between guests in one metal were off by 0.41 eV, or 148% of their measured size. Differences between metals' self-diffusion were off by 0.50 eV, or 54% of their measured size. Most guests' measurements are of the triple product, which includes segregation, and were compared with the route's top over the guest in the perfect crystal. The median of three of our higher-energy boundaries stood for a polycrystal. Each was taken in its easiest direction, though a real polycrystal needs the harder ones too."}], "members": [{"member": "Co (hcp)"}, {"member": "Ru (hcp)", "r²SCAN": 0.92, "PBEsol": 1.11, "RPBE": 0.81}]}, {"quantity": "segregation energy of the lowest state, in eV (negative where it's bound)", "methods_and_checks": [{"for": ["Co (hcp)"], "about": "Each activation energy counts from the lowest state in its own cell, so a boundary that binds the mover can have a higher one than the crystal and still carry more. H, B, C, N and O were made to travel only as interstitials. This sort missed its lab check, of activation energies in metals. Differences between guests in one metal were off by 0.41 eV, or 148% of their measured size. Differences between metals' self-diffusion were off by 0.50 eV, or 54% of their measured size. Most guests' measurements are of the triple product, which includes segregation, and were compared with the route's top over the guest in the perfect crystal. The median of three of our higher-energy boundaries stood for a polycrystal. Each was taken in its easiest direction, though a real polycrystal needs the harder ones too."}, {"for": ["Ru (hcp)"], "about": "r²SCAN forms and saddles in the DFT code, from a learned potential's search, with the other methods as single points on those structures, scaled to their own lattices. They're at 0 K, with one defect in a small periodic cell. Each activation energy counts from the lowest state in its own cell, so a boundary that binds the mover can have a higher one than the crystal and still carry more. H, B, C, N and O were made to travel only as interstitials. This sort missed its lab check, of activation energies in metals. Differences between guests in one metal were off by 0.41 eV, or 148% of their measured size. Differences between metals' self-diffusion were off by 0.50 eV, or 54% of their measured size. Most guests' measurements are of the triple product, which includes segregation, and were compared with the route's top over the guest in the perfect crystal. The median of three of our higher-energy boundaries stood for a polycrystal. Each was taken in its easiest direction, though a real polycrystal needs the harder ones too."}], "members": [{"member": "Co (hcp)"}, {"member": "Ru (hcp)", "r²SCAN": -0.66, "PBEsol": -0.77, "RPBE": -0.63}]}, {"quantity": "activation energy in the easiest direction less the perfect crystal's, in eV", "methods_and_checks": [{"for": ["Co (hcp)"], "about": "Each activation energy counts from the lowest state in its own cell, so a boundary that binds the mover can have a higher one than the crystal and still carry more. H, B, C, N and O were made to travel only as interstitials. This sort missed its lab check, of activation energies in metals. Differences between guests in one metal were off by 0.41 eV, or 148% of their measured size. Differences between metals' self-diffusion were off by 0.50 eV, or 54% of their measured size. Most guests' measurements are of the triple product, which includes segregation, and were compared with the route's top over the guest in the perfect crystal. The median of three of our higher-energy boundaries stood for a polycrystal. Each was taken in its easiest direction, though a real polycrystal needs the harder ones too."}, {"for": ["Ru (hcp)"], "about": "r²SCAN forms and saddles in the DFT code, from a learned potential's search, with the other methods as single points on those structures, scaled to their own lattices. They're at 0 K, with one defect in a small periodic cell. Each activation energy counts from the lowest state in its own cell, so a boundary that binds the mover can have a higher one than the crystal and still carry more. H, B, C, N and O were made to travel only as interstitials. This sort missed its lab check, of activation energies in metals. Differences between guests in one metal were off by 0.41 eV, or 148% of their measured size. Differences between metals' self-diffusion were off by 0.50 eV, or 54% of their measured size. Most guests' measurements are of the triple product, which includes segregation, and were compared with the route's top over the guest in the perfect crystal. The median of three of our higher-energy boundaries stood for a polycrystal. Each was taken in its easiest direction, though a real polycrystal needs the harder ones too."}], "members": [{"member": "Co (hcp)"}, {"member": "Ru (hcp)", "r²SCAN": -0.09, "PBEsol": 0.04, "RPBE": -0.06}]}, {"quantity": "activation energy of that mover's dilute flux in the easiest direction less the perfect crystal's, in eV (with the segregation energy counted)", "methods_and_checks": [{"for": ["Co (hcp)"], "about": "Each activation energy counts from the lowest state in its own cell, so a boundary that binds the mover can have a higher one than the crystal and still carry more. H, B, C, N and O were made to travel only as interstitials. This sort missed its lab check, of activation energies in metals. Differences between guests in one metal were off by 0.41 eV, or 148% of their measured size. Differences between metals' self-diffusion were off by 0.50 eV, or 54% of their measured size. Most guests' measurements are of the triple product, which includes segregation, and were compared with the route's top over the guest in the perfect crystal. The median of three of our higher-energy boundaries stood for a polycrystal. Each was taken in its easiest direction, though a real polycrystal needs the harder ones too."}, {"for": ["Ru (hcp)"], "about": "r²SCAN forms and saddles in the DFT code, from a learned potential's search, with the other methods as single points on those structures, scaled to their own lattices. They're at 0 K, with one defect in a small periodic cell. Each activation energy counts from the lowest state in its own cell, so a boundary that binds the mover can have a higher one than the crystal and still carry more. H, B, C, N and O were made to travel only as interstitials. This sort missed its lab check, of activation energies in metals. Differences between guests in one metal were off by 0.41 eV, or 148% of their measured size. Differences between metals' self-diffusion were off by 0.50 eV, or 54% of their measured size. Most guests' measurements are of the triple product, which includes segregation, and were compared with the route's top over the guest in the perfect crystal. The median of three of our higher-energy boundaries stood for a polycrystal. Each was taken in its easiest direction, though a real polycrystal needs the harder ones too."}], "members": [{"member": "Co (hcp)"}, {"member": "Ru (hcp)", "r²SCAN": -0.75, "PBEsol": -0.73, "RPBE": -0.69}]}]}